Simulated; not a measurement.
{"property": "nucleation of a metal on a surface: a small cluster, flat against heaped", "metal": "Nb", "atoms": 2, "substrate": "bare RuAl(110)", "series": ["Nb clusters on bare RuAl(110), by the number of atoms", "Clusters of 2 atoms on bare RuAl(110), by the metal", "Clusters of 2 Nb atoms, by the substrate"], "slab": "The slab was cut from the bulk crystal, with 4 atomic layers. The lowest 2 are held at the bulk's places. Its cell has 64 atoms. In r²SCAN+rVV10 this slab is slightly lower with weak magnetic moments, which may be an artefact of the functional.", "method": "Plane-wave PAW DFT, with a dipole correction, a 3×3 k-mesh and 0.15 eV of Gaussian smearing, from which the energies are extrapolated to none. PBEsol (cutoff 420 eV) chose the structures. r²SCAN+rVV10 (450 eV) and RPBE (420 eV) relaxed those again wherever they give a value, with no wider search. All are on r²SCAN+rVV10's lattice. In the DFT code each final energy had a search for lower electronic states with collinear spins, which doesn't try every magnetic order. There is no spin–orbit, zero-point or thermal term, and no vibrations were calculated. The free atom is in each method's lowest state, which needn't be the real atom's.", "search": "The learned potentials PET-MAD-S v1.6.0 and PET-OMat-S v1.0.0 (with D3) and a third one relaxed 350 random, grown and altered starts, and any that split or came within 4.3 Å of its periodic image was dropped. PBEsol at 420 eV on a 2×2 k-mesh shifted off Γ began to relax 8 of their low structures, and went on with 1, of which 1 had the full settings. A potential also chose some of the relaxations' steps, but every structure here ends on DFT's own forces (at most 0.06 eV/Å, or 0.08 in the other relaxed methods).", "definitions": "A cluster is heaped if an atom sits on top of others, or stands over 1.2 Å above one and clearly further from the slab, so an upright one counts. Any other is called flat, and can be tilted, puckered or even three-dimensional. Either may be a saddle. One under which a bond of the slab has parted counts apart, as reacted. Reactions, alloying and defects weren't searched for. But for their difference, the energies are of the lower of flat and heaped, and a positive binding is a gain.", "known_errors": "This method missed our own marks against measurements. In r²SCAN+rVV10, dimers' binding on metals had a median error of 47% (0.09 eV; always guessing the measured median gives 34%), too strong in 6 of 14, with the right sign in 10 of 11 changes over 0.1 eV. Lone atoms' binding, nearly all on metals, had a median error of 26% (0.53 eV; always guessing the measured median gives 15%), too strong in 21 of 26, with the right sign in 48 of 62 changes over 0.1 eV. Whether the flat cluster of six is the lower gave the observed wetting in 50 of 59 pairs, and wrongly said 'wets' in 9 and 'does not wet' in 0, while guessing that metals alone are wetted gets 50. No nitride, silica or passivated face was among these. A search of twice the effort from another seed, on 25 random pairs of this sort, ended over 0.1 eV lower for 8 of 129 structures and as much higher for 1 (by at most 1.2 eV, or 11% of that one's binding against free atoms). It found 6 forms that the first hadn't, and missed 3. With a denser mesh (and a metal one layer thicker) or a wider sheet, the binding per atom of 12 clusters of four against free atoms moved by at most 0.09 eV (2%). Heaped less flat moved by at most 0.11 eV (10% of its mean size), but for one case whose new search missed the lowest heap, by 2.0 eV.", "doubts": ["Some of these results are doubtful; see the notes after them."], "energies_eV": {"binding per atom, against lone adatoms": {"PBEsol": -0.24, "r²SCAN+rVV10": -0.22, "RPBE": -0.25}, "binding of the last atom, against a lone adatom": {"PBEsol": -0.48, "r²SCAN+rVV10": -0.44, "RPBE": -0.49}, "energy per atom over the bulk metal": {"PBEsol": 0.7, "r²SCAN+rVV10": 0.65, "RPBE": 0.76}, "binding per atom, against free atoms": {"PBEsol": 7.01, "r²SCAN+rVV10": 6.11, "RPBE": 5.63}}, "agreement_on_the_sign": {"binding per atom, against lone adatoms": "all 3 methods agree"}, "forms_not_found": {"heaped": "The potentials' search gave no heaped structure, so DFT tried none."}, "structures_in_PBEsol": {"surface_cell_ang": [[11.91, 0.0], [-5.95, 8.42]], "flat": {"shape": "a line", "raised_atoms": 0, "distances_between_neighbours_ang": [3.29], "each_atom's_nearest_in_the_slab_ang": ["Ru 2.25, Ru 2.39", "Ru 2.25, Ru 2.39"], "heights_over_the_clean_slab's_highest_atom_but_H_ang": [1.75, 1.75], "largest_move_of_a_slab_atom_but_H_ang": 0.13, "bader_charge_e": 0.6, "atoms'_Hirshfeld_moments_muB": [0.0, 0.0], "moment_of_the_cell_muB": 0.0, "work_function_eV": 3.61, "binding_within_the_cluster_lifted_off_and_frozen_eV": 1.62, "binding_of_that_frozen_cluster_to_the_slab_eV": 12.39, "distance_to_its_periodic_image_ang": 8.6, "atoms_from_its_middle_ang": ["Nb 1.64 0.00 0.00", "Nb -1.64 0.00 0.00"], "nearest_slab_atoms_ang": ["Ru -2.99 0.00 -1.80", "Ru 2.99 0.00 -1.80", "Ru 0.00 0.00 -1.74", "Al 1.48 -2.22 -1.69", "Al -1.48 2.22 -1.69", "Al 1.48 2.22 -1.69", "Al -1.48 -2.22 -1.69"]}}, "lone_adatom": {"binding_against_the_free_atom_eV": {"PBEsol": 7.25, "r²SCAN+rVV10": 6.33, "RPBE": 5.87}, "in_PBEsol": {"each_atom's_nearest_in_the_slab_ang": ["Ru 2.29, Ru 2.29"], "heights_over_the_clean_slab's_highest_atom_but_H_ang": [1.71], "largest_move_of_a_slab_atom_but_H_ang": 0.11, "bader_charge_e": 0.32, "atoms'_Hirshfeld_moments_muB": [0.0], "moment_of_the_cell_muB": 0.0, "work_function_eV": 4.08}}, "free_atom's_unpaired_electrons": {"PBEsol": 5.0, "r²SCAN+rVV10": 5.0, "RPBE": 5.0}, "bulk_metal_cohesive_energy_eV": {"PBEsol": 7.7, "r²SCAN+rVV10": 6.76, "RPBE": 6.39}, "clean_slab_in_PBEsol": {"work_function_eV": 4.78}, "notes_on_the_results": {"doubts": ["The program questioned the state or energy of the lone adatom in r²SCAN+rVV10 (unconfirmed_state), the free atom in PBEsol (fractionally_occupied_shell) and the clean slab in r²SCAN+rVV10 (lower_energy_magnetic_state).", "The clean slab is magnetic in r²SCAN+rVV10, which may be an artefact, and the energies there include whatever of that magnetism the metal quenches."]}, "run_times": ["relaxations with a learned potential, and not DFT, 5 runs (65 to 66 atoms): 1 to 5 s each on one shared H100.", "search for a cluster's structures on the learned potential PET-MAD-S v1.6.0, 2 runs (65 to 66 atoms): 127 to 284 s each on 8 vCPUs (AMD EPYC).", "search for a cluster's structures on the learned potential PET-OMat-S v1.0.0, 2 runs (65 to 66 atoms): 81 to 194 s each on 8 vCPUs (AMD EPYC).", "PBEsol points of a first look at a cluster, in the DFT code, 6 runs (65 to 66 atoms): 9 to 15 s each on one H100.", "PBEsol points of a first look at a cluster (first steps chosen on PET-MAD-S v1.6.0, corrected to them), in the DFT code, 3 runs (65 to 66 atoms): 15 to 21 s each on one H100.", "PBEsol points of a first look at a cluster (first steps chosen on PET-OMat-S v1.0.0, corrected to them), in the DFT code, 3 runs (65 to 66 atoms): 15 to 24 s each on one H100.", "PBEsol points that relax a cluster, with the search for lower states (first steps chosen on PET-OMat-S v1.0.0, corrected to them), in the DFT code (66 atoms): 23 s on one H100.", "r²SCAN+rVV10 points that relax a cluster, with the search for lower states (first steps chosen on PET-OMat-S v1.0.0, corrected to them), in the DFT code (66 atoms): 36 s on one H100.", "RPBE points that relax a cluster, with the search for lower states (first steps chosen on PET-OMat-S v1.0.0, corrected to them), in the DFT code (66 atoms): 26 s on one H100.", "PBEsol single points of a cluster lifted off its slab, with the search for lower states, in the DFT code (2 atoms): 12 s on one H100.", "r²SCAN+rVV10 relaxation of a clean slab (64 atoms): 774 s on 16 vCPUs (AMD EPYC).", "PBEsol relaxation of a clean slab, 2 runs (64 atoms): 38 to 125 s each on 16 vCPUs (AMD EPYC).", "test of whether clusters break a slab's bonds, on the learned potential PET-MAD-S v1.6.0 (68 atoms): 84 s on 4 vCPUs (AMD EPYC).", "test of whether clusters break a slab's bonds, on the learned potential PET-OMat-S v1.0.0 (68 atoms): 60 s on 4 vCPUs (AMD EPYC).", "drawing of a cluster's random starts, 14 runs (65 to 70 atoms): 2 to 4 s each on 4 vCPUs (AMD EPYC).", "PBEsol points that relax a cluster, with the search for lower states (first steps chosen on PET-MAD-S v1.6.0, corrected to them), in the DFT code (65 atoms): 42 s on one H100.", "r²SCAN+rVV10 points that relax a cluster, with the search for lower states (first steps chosen on PET-MAD-S v1.6.0, corrected to them), in the DFT code (65 atoms): 57 s on one H100.", "RPBE relaxation of a clean slab, 2 runs (64 atoms): 53 to 185 s each on 16 vCPUs (AMD EPYC, Intel Xeon).", "RPBE points that relax a cluster, with the search for lower states (first steps chosen on PET-MAD-S v1.6.0, corrected to them), in the DFT code (65 atoms): 26 s on one H100.", "PBEsol single point of a clean slab, with the search for lower states, in the DFT code (64 atoms): 132 s on 16 vCPUs (AMD EPYC).", "PBEsol states of a free atom in the DFT code (1 atoms): 28 s on 8 vCPUs (AMD EPYC).", "PBEsol relaxation of a bulk metal in the DFT code (1 atoms): 8 s on 8 vCPUs (AMD EPYC).", "r²SCAN+rVV10 single point of a clean slab, with the search for lower states, in the DFT code (64 atoms): 672 s on 16 vCPUs (Intel Xeon).", "r²SCAN+rVV10 states of a free atom in the DFT code (1 atoms): 89 s on 8 vCPUs (AMD EPYC).", "r²SCAN+rVV10 relaxation of a bulk metal in the DFT code (1 atoms): 10 s on 8 vCPUs (AMD EPYC).", "RPBE single point of a clean slab, with the search for lower states, in the DFT code (64 atoms): 166 s on 16 vCPUs (Intel Xeon).", "RPBE states of a free atom in the DFT code (1 atoms): 17 s on 8 vCPUs (AMD EPYC).", "RPBE relaxation of a bulk metal in the DFT code (1 atoms): 8 s on 8 vCPUs (AMD EPYC)."]}